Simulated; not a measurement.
{"material": "P2₁/c Co₂Al₉(101) on Pmn2₁ Cu₂MgSiSe₄(110)", "family": "metals on semiconductors and insulators", "design": {"substrate": "Cu2MgSiSe4", "film": "Co2Al9", "fit": 1}, "method": "One abrupt interface between two stoichiometric slabs in vacuum, at 0 K, with the film strained to the substrate. Indices are on the axes of each space group's standard setting. Each crystal was relaxed beforehand in r²SCAN+rVV10 in VASP. The learned potential PET-MAD ranked its faces and endings, and with D3 chose the arrangement, and but for magnetic metals and some other magnets set the film's thinning and inner displacements and each slab's far face, which DFT holds as they are. r²SCAN+rVV10 in our DFT code (PAW, 480 eV, dipole correction) relaxed up to 6 Å on each side of the interface, and the same atoms of each slab alone, for up to three pairs of endings. The values are those of the pair with the highest work of separation less the cost of its two cuts, which is the potential's less what the bare slabs gain in DFT. That pair's bare film is then compared, by its shape, with a table, made once beforehand, of the substrates that this library's calculations relaxed for the same cut of its face. Here the most like of them lies clearly above the lowest in a cell that tiles this one, of those with no more paired anions. So the film is also started from that lowest slab, strained to fit, and relaxed and run in the same way as the search's. It ends 0.26 J/m² lower, so the work of separation, the film's bare levels and the dipole are that film's. Band edges are those of the unstrained bulk crystals in HSE06, plus any spin–orbit shift, lined up by the atoms' potentials in each slab's middle, and followed to the interface along any field there. The spin–orbit shifts of Cu₂MgSiSe₄ are from r²SCAN in VASP.", "check_against_measurements": {"summary": "The barriers were compared with published measurements on 249 pairs, whatever face was measured and with a pair's two barriers related by its measured gap, and were 0.45 eV off for electrons and 0.53 for holes (root mean square), with the largest misses on wide gaps. Their differences between two substrates under one metal beat predicting none, though for electrons only narrowly without the gaps of over 5 eV, but those between two metals on one substrate didn't: they were 0.44 eV off against 0.38, though 70% of those measured at 0.2 eV or more had the right sign. The works were compared with those of 62 pairs, mostly from liquid drops on ceramics or glass and then raised by 28% (the median by which the solid metals' calculated surface energies exceed their liquids' measured surface tensions), and were 0.76 J/m² too high on average, most of all on nitrides, SiC and diamond, and their differences were worse than predicting none (1.04 against 0.54 J/m²). The dipole is unchecked. Where two metals' barriers were calculated to differ by 0.65 eV or more, the measured difference was typically a third of that, so a ranking of metals is the calculation's, and may not hold in real contacts. The 25 electron barriers that were calculated at 0.6 eV or less, with 1.5 eV or more for holes, were 0.5 eV too low on average. About a fifth of the library was added after this comparison: most of its magnets, ordered alloys and semimetals, every crystal of over 24 atoms, and those with Pr, Nd or a noble gas. Eleven electron barriers with those metals, seven of them Cr's, were then 0.77 eV off, or 0.43 without Cr on BN, which was 2.2 eV too low. Three more were stopped unfinished.", "properties": {"electron barrier": {"bar": "missed, with an error in a change of substrate of 0.63 eV, against a bar of 0.40 and 1.31 for predicting no change", "least_change_taken_as_resolved": "0.65 eV"}, "hole barrier": {"bar": "missed, with an error in a change of substrate of 0.80 eV, against a bar of 0.40 and 1.71 for predicting no change", "least_change_taken_as_resolved": "0.8 eV"}}, "failed": {"a barrier's change between two metals on one substrate": "an error of 0.44 eV, against a bar of 0.40 and 0.38 for predicting no change", "work of separation": "an error in a change of 1.04 J/m², against a bar of 0.45 and 0.54 for predicting no change"}}, "known_limit": "Against measurements of liquid metals on crystals with a gap, this method's works of separation did worse than predicting no change. They are those of ideal, clean faces, and can be many times the measured ones, above all on diamond, SiC and nitrides.", "warnings": ["Nothing tests how far the two crystals would react in time, or whether this interface could be grown. Other faces, endings or oxygen contents can give very different values."], "caution": "Some of these results are doubtful; see the notes after them.", "substrate": {"formula": "Cu2MgSiSe4", "space_group": "Pmn2_1", "lattice_lengths_A": [7.916, 6.763, 6.495], "face": "(110)", "cells_in_the_ending": 1, "outer_planes_before_relaxing": "MgSe, CuSe at 0.4 Å, CuSe at 1.3 Å, SiSe at 1.8 Å", "on_the_relaxed_bare_face": "each element's outermost atom lies at a depth of 0.0 Å for Se, 1.0 Å for Cu, 1.1 Å for Mg and 1.7 Å for Si", "hse06_gap_eV": 2.12, "r2scan_rvv10_gap_without_spin_orbit_coupling_eV": 1.35, "spin_orbit_coupling_included": true, "bare_ionisation_energy_eV": 5.66, "bare_electron_affinity_eV": 3.54}, "film": {"formula": "Co2Al9", "space_group": "P2_1/c", "lattice_lengths_A": [6.127, 6.216, 8.448], "face": "(101)", "cells_in_the_ending": 1, "outer_planes_before_relaxing": "Co, Al at 0.5 Å, CoAl at 1.0 Å, Al₂ at 1.3 Å", "on_the_relaxed_bare_face": "each element's outermost atom lies at a depth of 0.0 Å for Al and 0.4 Å for Co", "note": "The lattice lengths are the unstrained crystal's, and the bare levels the strained film's.", "bare_work_function_eV": 4.29}, "fit": "1 cell of Co₂Al₉(101) on 1 of Cu₂MgSiSe₄(110), with [010] along [001], in 67.6 Å² and 135 atoms; the film is strained by +4.5% and −4.3% in the plane and +0.2% along its normal", "values": {"electron_barrier_eV": 1.0, "hole_barrier_eV": 1.12, "work_of_separation_J_per_m2": 0.93, "shortest_distance_across_A": 2.41, "interface_dipole_eV": -0.26}, "standard_errors": {"electron_barrier_eV": 0.07, "hole_barrier_eV": 0.07, "work_of_separation_J_per_m2": 0.05, "shortest_distance_across_A": 0.01, "interface_dipole_eV": 0.02}, "definitions": {"electron_barrier_eV": "The substrate's conduction edge less the Fermi level.", "hole_barrier_eV": "The Fermi level less the substrate's valence edge.", "work_of_separation_J_per_m2": "The energy to part the interface into two relaxed slabs, with the film still strained.", "shortest_distance_across_A": "The shortest distance between an atom of the substrate and one of the film.", "interface_dipole_eV": "How far joining raises the film's levels against the substrate's, from where a common vacuum level puts them.", "standard_errors": "Rough allowances for tied endings or joined cells, a field in a slab, charge in r²SCAN's bands or a semimetal's gap on the k-mesh. They aren't statistical, and leave out the method's own error."}, "search": ["the learned potential PET-MAD, with D3's dispersion, relaxed 96 placings of 3 pairs of endings, and has a work of separation of 1.28 J/m² for this one, against its own bare slabs", "Cu₂MgSiSe₄ ends, before relaxing and in one cell of its face, in MgSe, CuSe at 0.4 Å, CuSe at 1.3 Å, SiSe at 1.8 Å", "Co₂Al₉ ends, before relaxing and in one cell of its face, in Co, Al at 0.5 Å, CoAl at 1.0 Å, Al₂ at 1.3 Å"], "other_endings": ["with Co₂Al₉ ending in CoAl, Al₂ at 0.4 Å, Al₂ at 0.7 Å, Al₂ at 1.1 Å, the search's own cells rank 0.02 J/m² behind in the same DFT, and that pair was taken no further", "with Co₂Al₉ ending in Al, CoAl at 0.5 Å, Al₂ at 0.8 Å, Al₂ at 1.2 Å, the search's own cells rank 0.08 J/m² behind in the same DFT, and that pair was taken no further", "another pair of endings ties with the first, in this ranking or in the potential's alone, so its values could have come first"], "bonding": "shortest distance across 2.41 Å (Co–Se, the film's atom first); contacts within 1.17 times their covalent radii and 0.7 Å of both atoms' shortest: Co–Se 3.0 per nm² at 2.41–2.44 Å, Al–Se 3.0 per nm² at 2.46–2.54 Å, Al–Cu 8.9 per nm² at 2.48–2.73 Å, Co–Cu 3.0 per nm² at 2.52–2.55 Å, Co–Mg 1.5 per nm² at 2.79 Å, Al–Mg 1.5 per nm² at 2.93 Å", "structure": {"cell_A": [[6.495, 0.0, 0.0], [0.0, 10.411, 0.0], [0.0, 0.0, 50.4]], "symbols": "Mg Se Cu Se Cu Se Si Se Se Si Se Cu Se Cu Se Mg Mg Se Cu Se Cu Se Si Se Se Si Se Cu Se Cu Se Mg Mg Se Cu Se Cu Se Si Se Se Si Se Cu Se Cu Se Mg Mg Se Cu Se Cu Se Si Se Se Si Se Cu Se Cu Se Mg Mg Se Cu Se Cu Se Si Se Se Si Se Cu Se Cu Se Mg Al Al Al Al Al Al Al Al Co Al Co Al Al Al Al Al Al Al Al Co Al Co Al Al Al Al Al Al Al Al Co Al Co Al Al Al Al Al Al Al Al Co Al Co Al Al Al Al Al Al Al Al Co Al Co", "substrate_atoms": 80, "positions_from_the_learned_potential_A": [[6.12, 7.32, 7.76], [3.87, 6.82, 6.74], [3.12, 8.77, 7.79], [0.9, 9.46, 7.31], [6.1, 3.32, 8.69], [3.95, 3.35, 7.89], [3.26, 5.42, 8.43], [0.95, 5.29, 8.49], [4.3, 10.22, 9.22], [0.1, 10.11, 9.33], [0.98, 1.76, 9.74], [3.43, 2.02, 9.76], [4.07, 6.18, 10.49], [6.49, 6.36, 10.43], [0.73, 8.61, 10.97], [3.32, 8.62, 10.98], [0.08, 2.63, 11.96], [3.99, 2.6, 12.0], [3.24, 4.85, 12.37], [0.86, 5.07, 12.37], [6.49, 9.43, 13.11], [4.1, 9.46, 13.32], [3.3, 1.18, 13.66], [1.01, 1.09, 13.76], [4.26, 5.82, 14.32], [0.06, 5.74, 14.42], [0.86, 7.86, 14.76], [3.24, 7.9, 14.97], [4.1, 1.85, 15.71], [6.49, 2.06, 15.71], [0.74, 4.32, 16.08], [3.33, 4.29, 16.12], [0.08, 8.65, 17.1], [3.99, 8.61, 17.14], [3.24, 0.46, 17.51], [0.86, 0.68, 17.51], [6.49, 5.03, 18.25], [4.1, 5.07, 18.46], [3.3, 7.2, 18.81], [1.01, 7.11, 18.9], [4.26, 1.43, 19.46], [0.06, 1.35, 19.56], [0.86, 3.47, 19.9], [3.24, 3.51, 20.11], [4.1, 7.87, 20.85], [6.49, 8.08, 20.85], [0.74, 10.34, 21.22], [3.33, 10.3, 21.26], [0.08, 4.26, 22.24], [3.99, 4.22, 22.29], [3.24, 6.48, 22.65], [0.86, 6.7, 22.66], [6.49, 0.64, 23.39], [4.1, 0.68, 23.6], [3.3, 2.8, 23.95], [1.01, 2.72, 24.05], [4.26, 7.45, 24.6], [0.06, 7.37, 24.7], [0.86, 9.49, 25.04], [3.24, 9.53, 25.25], [4.1, 3.47, 25.99], [6.49, 3.69, 25.99], [0.75, 5.96, 26.34], [3.34, 5.9, 26.41], [0.01, 10.27, 27.34], [3.95, 10.33, 27.42], [3.28, 2.21, 27.98], [0.85, 2.25, 27.75], [6.45, 6.81, 28.46], [4.11, 6.64, 28.79], [3.36, 8.77, 28.98], [1.05, 8.81, 29.2], [4.28, 3.24, 29.96], [0.03, 3.14, 29.68], [1.12, 5.12, 29.71], [4.02, 6.09, 31.63], [4.18, 9.33, 31.05], [0.22, 9.08, 31.42], [0.97, 1.98, 31.48], [3.59, 1.39, 31.67], [3.13, 7.45, 43.66], [1.94, 4.97, 43.34], [3.81, 10.31, 43.32], [5.71, 8.5, 43.11], [2.37, 2.44, 43.06], [0.13, 0.74, 42.72], [5.27, 5.88, 42.83], [6.14, 3.37, 42.54], [0.93, 6.89, 42.47], [1.65, 9.01, 42.06], [2.42, 0.68, 41.52], [3.71, 4.13, 41.4], [4.65, 1.6, 41.08], [2.99, 6.8, 41.05], [0.86, 5.17, 40.77], [4.12, 9.39, 40.77], [6.28, 7.76, 40.46], [1.41, 2.58, 40.39], [0.43, 0.01, 40.1], [5.68, 3.5, 40.06], [4.91, 5.6, 39.53], [4.11, 7.71, 39.11], [2.88, 0.74, 39.07], [1.87, 8.62, 38.74], [3.56, 3.42, 38.71], [5.68, 1.78, 38.43], [2.43, 6.06, 38.41], [0.3, 4.42, 38.09], [5.11, 9.63, 38.05], [6.13, 7.09, 37.72], [0.86, 0.13, 37.71], [1.65, 2.24, 37.26], [2.44, 4.35, 36.76], [3.67, 7.79, 36.7], [4.65, 5.26, 36.29], [3.02, 0.06, 36.37], [0.9, 8.85, 36.05], [4.09, 2.69, 36.09], [6.2, 1.07, 35.79], [1.51, 6.29, 35.72], [0.44, 3.82, 35.45], [5.72, 7.17, 35.29], [4.89, 9.26, 34.89], [4.18, 0.97, 34.34], [2.84, 4.46, 34.17], [1.98, 1.91, 34.28], [3.57, 7.07, 33.91], [5.71, 5.45, 33.58], [2.46, 9.75, 33.7], [0.54, 7.9, 33.49], [5.15, 2.93, 33.61], [6.3, 0.39, 33.18], [0.83, 3.69, 33.13], [1.48, 5.74, 32.04], [2.45, 7.99, 32.09]], "relaxed_positions_A": [[6.12, 7.32, 7.76], [3.87, 6.82, 6.74], [3.12, 8.77, 7.79], [0.9, 9.46, 7.31], [6.1, 3.32, 8.69], [3.95, 3.35, 7.89], [3.26, 5.42, 8.43], [0.95, 5.29, 8.49], [4.3, 10.22, 9.22], [0.1, 10.11, 9.33], [0.98, 1.76, 9.74], [3.43, 2.02, 9.76], [4.07, 6.18, 10.49], [6.49, 6.36, 10.43], [0.73, 8.61, 10.97], [3.32, 8.62, 10.98], [0.08, 2.63, 11.96], [3.99, 2.6, 12.0], [3.24, 4.85, 12.37], [0.86, 5.07, 12.37], [6.49, 9.43, 13.11], [4.1, 9.46, 13.32], [3.3, 1.18, 13.66], [1.01, 1.09, 13.76], [4.26, 5.82, 14.32], [0.06, 5.74, 14.42], [0.86, 7.86, 14.76], [3.24, 7.9, 14.97], [4.1, 1.85, 15.71], [6.49, 2.06, 15.71], [0.74, 4.32, 16.08], [3.33, 4.29, 16.12], [0.08, 8.65, 17.1], [3.99, 8.61, 17.14], [3.24, 0.46, 17.51], [0.86, 0.68, 17.51], [6.49, 5.03, 18.25], [4.1, 5.07, 18.46], [3.3, 7.2, 18.81], [1.01, 7.11, 18.9], [4.26, 1.43, 19.46], [0.06, 1.35, 19.56], [0.86, 3.47, 19.9], [3.24, 3.51, 20.11], [4.1, 7.87, 20.85], [6.49, 8.08, 20.85], [0.74, 10.34, 21.22], [3.33, 10.3, 21.26], [0.08, 4.26, 22.24], [3.99, 4.22, 22.29], [3.24, 6.48, 22.65], [0.86, 6.7, 22.66], [6.49, 0.64, 23.39], [4.1, 0.68, 23.6], [3.3, 2.8, 23.95], [1.01, 2.72, 24.05], [4.26, 7.45, 24.6], [0.06, 7.37, 24.7], [0.86, 9.49, 25.04], [3.24, 9.53, 25.25], [4.1, 3.47, 25.99], [6.49, 3.69, 25.99], [0.75, 5.98, 26.36], [3.34, 5.9, 26.43], [0.08, 10.14, 27.43], [3.99, 10.28, 27.43], [3.28, 2.18, 27.93], [0.87, 2.18, 27.67], [6.53, 6.88, 28.5], [4.2, 6.63, 28.79], [3.45, 8.76, 29.04], [1.15, 8.79, 29.42], [4.3, 3.18, 29.89], [0.06, 3.11, 29.59], [1.18, 5.08, 29.63], [3.99, 6.03, 31.54], [4.31, 9.3, 31.09], [0.48, 9.53, 31.67], [1.04, 1.95, 31.33], [3.61, 1.33, 31.65], [3.09, 7.41, 43.71], [1.89, 4.94, 43.39], [3.76, 10.28, 43.37], [5.66, 8.47, 43.16], [2.32, 2.41, 43.11], [0.08, 0.71, 42.77], [5.22, 5.85, 42.87], [6.1, 3.34, 42.59], [0.89, 6.86, 42.52], [1.61, 8.97, 42.11], [2.37, 0.65, 41.57], [3.66, 4.1, 41.45], [4.6, 1.57, 41.13], [2.94, 6.76, 41.1], [0.81, 5.14, 40.82], [4.07, 9.36, 40.82], [6.23, 7.72, 40.51], [1.37, 2.55, 40.44], [0.38, -0.02, 40.15], [5.63, 3.47, 40.11], [4.87, 5.57, 39.58], [4.07, 7.68, 39.16], [2.83, 0.71, 39.12], [1.83, 8.59, 38.79], [3.51, 3.38, 38.76], [5.64, 1.74, 38.48], [2.39, 6.02, 38.46], [0.26, 4.39, 38.14], [5.06, 9.6, 38.1], [6.06, 7.04, 37.73], [0.83, 0.08, 37.77], [1.58, 2.2, 37.28], [2.37, 4.32, 36.8], [3.65, 7.8, 36.68], [4.55, 5.26, 36.2], [3.01, 0.02, 36.39], [0.83, 8.85, 36.03], [4.07, 2.68, 36.16], [6.09, 0.97, 35.91], [1.46, 6.28, 35.77], [0.3, 3.77, 35.48], [5.65, 7.17, 35.24], [4.9, 9.25, 34.64], [4.11, 0.97, 34.37], [2.63, 4.47, 34.24], [1.96, 1.93, 34.43], [3.5, 6.99, 33.86], [5.76, 5.46, 33.52], [2.33, 9.79, 33.66], [0.63, 7.79, 33.46], [4.87, 3.07, 33.63], [6.29, 0.88, 33.27], [0.69, 3.52, 33.12], [1.54, 5.62, 32.01], [2.48, 7.99, 32.02]], "largest_force_eV_per_A": 0.057}, "notes_on_the_results": {"warnings": ["The joined cell has rearranged, moving an atom of Cu in Cu₂MgSiSe₄ by 1.6 Å, and another search could end elsewhere.", "The crystals have begun to react or mix, and the values include that. These atoms have lost at least half of their shortest bonds to their own crystal, and are bonded to the other: 1 Cu of Cu₂MgSiSe₄ (from Se to Co).", "Alone, the slab of Co₂Al₉ has rearranged, moving an atom of Co by 2.3 Å. Its bare levels are that slab's, and the work is measured against it.", "The joined cell is the search's own, and wasn't started again from the lower bare film, so it may not be the lowest. A lower one would have a higher work, and could have another line-up and dipole.", "The comparison with measurements had each search's own bare slabs and joined cell, so it doesn't test a work that is found this way."]}, "run_times": ["structure search with the learned potential PET-MAD and D3 (135 atoms): 722 s on 16 vCPUs (Intel Xeon).", "r²SCAN+rVV10 potentials and edges of a bulk crystal in our DFT code (16 atoms): 14 s on 16 vCPUs (AMD EPYC).", "HSE06 band edges of a bulk crystal in our DFT code (16 atoms): 12 s on 16 vCPUs (Intel Xeon).", "r²SCAN+rVV10 relaxation of a slab in our DFT code, 7 runs (55 to 135 atoms): 103 to 599 s each on 16 vCPUs (AMD EPYC, Intel Xeon).", "r²SCAN+rVV10 single point of a slab in our DFT code, 7 runs (55 to 135 atoms): 42 to 539 s each on 16 vCPUs (AMD EPYC).", "r²SCAN+rVV10 relaxation of the film that starts from the table's slab in our DFT code (55 atoms): 170 s on 16 vCPUs (Intel Xeon).", "r²SCAN+rVV10 single point of the film that starts from the table's slab in our DFT code (55 atoms): 86 s on 16 vCPUs (Intel Xeon).", "HSE06 band edges of Cu₂MgSiSe₄, at listed points and over the zone, in our DFT code (16 atoms): 19 s on 16 vCPUs (AMD EPYC)."]}